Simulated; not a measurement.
{"series": "Mn in conducting borides, oxides and phosphides, between the sites", "what_changes": "the host", "about": "These values are gathered from the members' own records, and the series may have further members that aren't given here. A pair of members is compared in the methods that have both. The methods disagree on it if two put it in opposite orders, each by more than any stated margin, and it's otherwise too close to tell if one is within that margin. Signs are counted likewise. A percentage is null where the mean size is within the margin. Agreement between methods doesn't show that they're right.", "quantities": [{"quantity": "the solution energy from the guest's element, in eV", "methods_and_checks": [{"for": ["TiB₂", "ZrB₂", "NbB₂", "MoP", "HfB₂", "TaB₂", "IrO₂"], "about": "Calculated in the DFT code at 0 K, at r²SCAN's structures, which began from a learned potential's search. The other methods are single points. These solution energies haven't been checked against measurements."}, {"for": ["RuO₂"], "about": "The other methods are single points. These solution energies haven't been checked against measurements."}], "members": [{"member": "TiB₂", "note": "Its own record lists a doubt.", "r²SCAN": 8.74, "PBEsol": 8.24, "RPBE": 8.19, "optB86b-vdW": 8.08}, {"member": "ZrB₂", "note": "In its lowest form the guest has taken a host atom's site, and pushed that atom out. Its own record lists a doubt.", "r²SCAN": 8.02, "PBEsol": 8.13, "RPBE": 7.69, "optB86b-vdW": 7.86}, {"member": "NbB₂", "note": "In its lowest form the guest has taken a host atom's site, and pushed that atom out. Its own record lists a doubt.", "r²SCAN": 6.04, "PBEsol": 5.77, "RPBE": 5.56, "optB86b-vdW": 5.55}, {"member": "MoP", "r²SCAN": 4.1, "PBEsol": 3.79, "RPBE": 3.74, "optB86b-vdW": 3.74}, {"member": "RuO₂"}, {"member": "HfB₂", "note": "In its lowest form the guest has taken a host atom's site, and pushed that atom out. Its own record lists a doubt.", "r²SCAN": 8.71, "PBEsol": 8.67, "RPBE": 8.12, "optB86b-vdW": 8.37}, {"member": "TaB₂", "note": "In its lowest form the guest has taken a host atom's site, and pushed that atom out. Its own record lists a doubt.", "r²SCAN": 5.51, "PBEsol": 5.25, "RPBE": 4.92, "optB86b-vdW": 5.0}, {"member": "IrO₂", "r²SCAN": 0.85, "PBEsol": 1.75, "RPBE": 1.47, "optB86b-vdW": 1.51}]}, {"quantity": "the migration barrier as an interstitial, along the easiest direction, in eV", "methods_and_checks": [{"for": ["TiB₂", "ZrB₂", "NbB₂", "MoP", "HfB₂", "TaB₂", "IrO₂"], "about": "Calculated in the DFT code at 0 K, at r²SCAN's structures, which began from a learned potential's search. The other methods are single points. Interstitials' barriers in compounds haven't been checked against measurements."}, {"for": ["RuO₂"], "about": "The other methods are single points. Interstitials' barriers in compounds haven't been checked against measurements."}], "members": [{"member": "TiB₂", "note": "Its own record lists a doubt.", "r²SCAN": 0.42, "PBEsol": 0.38, "RPBE": 0.36, "optB86b-vdW": 0.38}, {"member": "ZrB₂", "note": "In its lowest form the guest has taken a host atom's site, and pushed that atom out. Its own record lists a doubt.", "r²SCAN": 1.62, "PBEsol": 0.95, "RPBE": 1.42, "optB86b-vdW": 1.14}, {"member": "NbB₂", "note": "In its lowest form the guest has taken a host atom's site, and pushed that atom out. Its own record lists a doubt.", "r²SCAN": 1.72, "PBEsol": 1.56, "RPBE": 1.72, "optB86b-vdW": 1.59}, {"member": "MoP", "r²SCAN": 1.15, "PBEsol": 1.34, "RPBE": 1.16, "optB86b-vdW": 1.23}, {"member": "RuO₂"}, {"member": "HfB₂", "note": "In its lowest form the guest has taken a host atom's site, and pushed that atom out. Its own record lists a doubt.", "r²SCAN": 1.89, "PBEsol": 1.33, "RPBE": 1.85, "optB86b-vdW": 1.5}, {"member": "TaB₂", "note": "In its lowest form the guest has taken a host atom's site, and pushed that atom out. Its own record lists a doubt.", "r²SCAN": 2.71, "PBEsol": 2.48, "RPBE": 2.7, "optB86b-vdW": 2.52}, {"member": "IrO₂", "r²SCAN": 0.19, "PBEsol": 0.34, "RPBE": 0.25, "optB86b-vdW": 0.3}]}]}